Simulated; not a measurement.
{"material": "Im-3m Ta(110) on C2/c PrNbO₄(010)", "family": "metals on semiconductors and insulators", "design": {"substrate": "PrNbO4", "film": "Ta", "fit": 1}, "method": "One abrupt interface between two stoichiometric slabs in vacuum, at 0 K, with the film strained to the substrate. Indices are on the axes of each space group's standard setting. Each crystal was relaxed beforehand in r²SCAN+rVV10 in VASP. The learned potential PET-MAD ranked its faces and endings, and with D3 chose the arrangement, and but for magnetic metals and some other magnets set the film's thinning and inner displacements and each slab's far face, which DFT holds as they are. r²SCAN+rVV10 in our DFT code (PAW, 480 eV, dipole correction) relaxed up to 6 Å on each side of the interface, and the same atoms of each slab alone, for up to three pairs of endings. The values are those of the pair with the highest work of separation less the cost of its two cuts, which is the potential's less what the bare slabs gain in DFT. Band edges are those of the unstrained bulk crystals in HSE06, plus any spin–orbit shift from r²SCAN in VASP, lined up by the atoms' potentials in each slab's middle, and followed to the interface along any field there.", "check_against_measurements": {"summary": "The barriers were compared with published measurements on 249 pairs, whatever face was measured and with a pair's two barriers related by its measured gap, and were 0.45 eV off for electrons and 0.53 for holes (root mean square), with the largest misses on wide gaps. Their differences between two substrates under one metal beat predicting none, though for electrons only narrowly without the gaps of over 5 eV, but those between two metals on one substrate didn't: they were 0.44 eV off against 0.38, though 70% of those measured at 0.2 eV or more had the right sign. The works were compared with those of 62 pairs, mostly from liquid drops on ceramics or glass and then raised by 28% (the median by which the solid metals' calculated surface energies exceed their liquids' measured surface tensions), and were 0.76 J/m² too high on average, most of all on nitrides, SiC and diamond, and their differences were worse than predicting none (1.04 against 0.54 J/m²). The dipole is unchecked. Where two metals' barriers were calculated to differ by 0.65 eV or more, the measured difference was typically a third of that, so a ranking of metals is the calculation's, and may not hold in real contacts. The 25 electron barriers that were calculated at 0.6 eV or less, with 1.5 eV or more for holes, were 0.5 eV too low on average. About a fifth of the library was added after this comparison: most of its magnets, ordered alloys and semimetals, every crystal of over 24 atoms, and those with Pr, Nd or a noble gas. Eleven electron barriers with those metals, seven of them Cr's, were then 0.77 eV off, or 0.43 without Cr on BN, which was 2.2 eV too low. Three more were stopped unfinished.", "properties": {"electron barrier": {"bar": "missed, with an error in a change of substrate of 0.63 eV, against a bar of 0.40 and 1.31 for predicting no change", "least_change_taken_as_resolved": "0.65 eV"}, "hole barrier": {"bar": "missed, with an error in a change of substrate of 0.80 eV, against a bar of 0.40 and 1.71 for predicting no change", "least_change_taken_as_resolved": "0.8 eV"}}, "failed": {"a barrier's change between two metals on one substrate": "an error of 0.44 eV, against a bar of 0.40 and 0.38 for predicting no change", "work of separation": "an error in a change of 1.04 J/m², against a bar of 0.45 and 0.54 for predicting no change"}}, "known_limit": "Against measurements of liquid metals on crystals with a gap, this method's works of separation did worse than predicting no change. They are those of ideal, clean faces, and can be many times the measured ones, above all on diamond, SiC and nitrides.", "warnings": ["The 4f electrons of Pr are held in the core, as for a trivalent atom, by pslibrary's PAW files with an added f projector that was set by agreement with VASP.", "In real PrNbO₄, 4f levels can lie inside this gap, which may then be narrower by over 1 eV, with a higher valence edge, and neither code has them.", "Nothing tests how far the two crystals would react in time, or whether this interface could be grown. Other faces, endings or oxygen contents can give very different values."], "substrate": {"formula": "PrNbO4", "space_group": "C2/c", "lattice_lengths_A": [7.299, 11.378, 5.19], "face": "(010)", "cells_in_the_ending": 1, "outer_planes_before_relaxing": "O₂, PrNb at 1.0 Å, O₂ at 2.0 Å, O₂ at 2.7 Å", "on_the_relaxed_bare_face": "each element's outermost atom lies at a depth of 0.0 Å for O, 0.9 Å for Pr and 1.1 Å for Nb", "hse06_gap_eV": 5.24, "r2scan_rvv10_gap_without_spin_orbit_coupling_eV": 4.17, "spin_orbit_coupling_included": true, "bare_ionisation_energy_eV": 7.96, "bare_electron_affinity_eV": 2.73}, "film": {"formula": "Ta", "space_group": "Im-3m", "lattice_lengths_A": [3.294, 3.294, 3.294], "face": "(110)", "cells_in_the_ending": 1, "outer_planes_before_relaxing": "Ta, Ta at 2.3 Å", "note": "The lattice lengths are the unstrained crystal's, and the bare levels the strained film's.", "bare_work_function_eV": 5.09}, "fit": "8 cells of Ta(110) on 2 of PrNbO₄(010), with [1-11] along [101], in 56.9 Å² and 136 atoms; the film is strained by −2.7% and −4.8% in the plane and +3.9% along its normal", "values": {"electron_barrier_eV": 0.48, "hole_barrier_eV": 4.75, "work_of_separation_J_per_m2": 1.66, "shortest_distance_across_A": 2.05, "interface_dipole_eV": 1.88}, "standard_errors": {}, "definitions": {"electron_barrier_eV": "The substrate's conduction edge less the Fermi level.", "hole_barrier_eV": "The Fermi level less the substrate's valence edge.", "work_of_separation_J_per_m2": "The energy to part the interface into two relaxed slabs, with the film still strained.", "shortest_distance_across_A": "The shortest distance between an atom of the substrate and one of the film.", "interface_dipole_eV": "How far joining raises the film's levels against the substrate's, from where a common vacuum level puts them."}, "search": ["the learned potential PET-MAD, with D3's dispersion, relaxed 32 placings, and has a work of separation of 1.66 J/m² for this one", "PrNbO₄ ends, before relaxing and in one cell of its face, in O₂, PrNb at 1.0 Å, O₂ at 2.0 Å, O₂ at 2.7 Å", "the potential has no spin, and was given La in place of Pr"], "other_endings": [], "bonding": "shortest distance across 2.05 Å (Ta–O, the film's atom first); contacts within 1.17 times their covalent radii and 0.7 Å of both atoms' shortest: Ta–O 7.0 per nm² at 2.05–2.10 Å, Ta–Pr 7.0 per nm² at 3.54–3.95 Å", "structure": {"cell_A": [[0.367, 5.478, 0.0], [-10.38, 0.0, 0.0], [0.0, 0.0, 48.0]], "symbols": "O O Pr Nb O O O O Nb Pr O O O O Pr Nb O O O O Nb Pr O O O O Pr Nb O O O O Nb Pr O O O O Pr Nb O O O O Nb Pr O O O O Pr Nb O O O O Nb Pr O O O O Pr Nb O O O O Nb Pr O O O O Pr Nb O O O O Nb Pr O O O O Pr Nb O O O O Nb Pr O O Ta Ta Ta Ta Ta Ta Ta Ta Ta Ta Ta Ta Ta Ta Ta Ta Ta Ta Ta Ta Ta Ta Ta Ta Ta Ta Ta Ta Ta Ta Ta Ta Ta Ta Ta Ta Ta Ta Ta Ta", "substrate_atoms": 96, "positions_from_the_learned_potential_A": [[-2.55, 4.43, 7.16], [-4.87, 1.07, 7.16], [-1.12, 2.74, 8.03], [-3.9, 0.01, 8.27], [-4.75, 4.21, 9.08], [-2.66, 1.27, 9.08], [-0.15, 1.33, 9.88], [-2.08, 4.15, 9.88], [-1.3, 0.0, 10.66], [-3.71, 2.74, 10.97], [-2.48, 0.82, 11.83], [0.25, 4.66, 11.83], [0.08, 1.91, 12.87], [-2.31, 3.57, 12.87], [-3.53, 5.48, 13.76], [-1.11, 2.74, 14.02], [-2.22, 1.43, 14.86], [-0.01, 4.05, 14.86], [-2.6, 4.05, 15.6], [-4.82, 1.43, 15.6], [-3.71, 2.74, 16.44], [-1.3, 0.0, 16.7], [-4.9, 3.57, 17.58], [-2.51, 1.91, 17.58], [-2.33, 4.65, 18.56], [-5.09, 0.83, 18.56], [-1.11, 2.74, 19.45], [-3.53, 5.48, 19.71], [-4.63, 4.16, 20.54], [-2.78, 1.31, 20.54], [-0.19, 1.31, 21.29], [-2.04, 4.16, 21.29], [-1.3, 0.0, 22.13], [-3.71, 2.74, 22.38], [-2.49, 0.83, 23.27], [0.26, 4.65, 23.27], [0.05, 1.91, 24.32], [-2.27, 3.56, 24.32], [-3.88, 0.02, 25.13], [-1.11, 2.74, 25.5], [-2.37, 1.54, 26.36], [0.13, 3.94, 26.36], [-2.46, 4.14, 26.98], [-4.96, 1.5, 27.05], [-3.69, 2.82, 27.69], [-0.93, 5.48, 28.24], [-4.6, 3.85, 29.02], [-2.56, 2.03, 29.0], [-7.74, 4.43, 7.16], [-10.06, 1.07, 7.16], [-6.31, 2.74, 8.03], [-9.09, 0.01, 8.27], [-9.94, 4.21, 9.08], [-7.85, 1.27, 9.08], [-5.34, 1.33, 9.88], [-7.27, 4.15, 9.88], [-6.49, 0.0, 10.66], [-8.9, 2.74, 10.97], [-7.67, 0.82, 11.83], [-4.94, 4.66, 11.83], [-5.11, 1.91, 12.87], [-7.5, 3.57, 12.87], [-8.72, 5.48, 13.76], [-6.3, 2.74, 14.02], [-7.41, 1.43, 14.86], [-5.2, 4.05, 14.86], [-7.79, 4.05, 15.6], [-10.01, 1.43, 15.6], [-8.9, 2.74, 16.44], [-6.49, 0.0, 16.7], [-10.09, 3.57, 17.58], [-7.7, 1.91, 17.58], [-7.52, 4.65, 18.56], [-10.28, 0.83, 18.56], [-6.3, 2.74, 19.45], [-8.72, 5.48, 19.71], [-9.82, 4.16, 20.54], [-7.97, 1.31, 20.54], [-5.38, 1.31, 21.29], [-7.23, 4.16, 21.29], [-6.49, 0.0, 22.13], [-8.9, 2.74, 22.38], [-7.68, 0.83, 23.27], [-4.93, 4.65, 23.27], [-5.14, 1.93, 24.34], [-7.47, 3.54, 24.34], [-8.73, 5.45, 25.13], [-6.3, 2.74, 25.52], [-7.55, 1.46, 26.32], [-5.07, 4.02, 26.32], [-7.66, 3.98, 27.06], [-10.16, 1.34, 26.97], [-8.92, 2.65, 27.68], [-6.49, 0.0, 28.12], [-10.07, 3.42, 29.0], [-8.03, 1.62, 29.02], [-7.54, 3.76, 40.84], [-8.77, 4.78, 38.54], [-7.54, 3.75, 36.1], [-8.77, 4.84, 33.69], [-7.48, 3.92, 31.49], [-7.72, 1.02, 40.84], [-8.95, 2.04, 38.54], [-7.73, 1.01, 36.1], [-8.95, 2.1, 33.64], [-7.81, 1.2, 31.05], [0.02, 0.33, 40.84], [-1.21, 1.36, 38.54], [0.01, 0.33, 36.1], [-1.25, 1.36, 33.72], [-0.01, 0.48, 31.51], [0.2, 3.07, 40.84], [-1.03, 4.1, 38.54], [0.2, 3.07, 36.1], [-1.0, 4.09, 33.71], [0.18, 3.26, 31.01], [-2.26, 5.13, 40.84], [-3.85, 0.67, 38.54], [-2.26, 5.12, 36.1], [-3.85, 0.62, 33.7], [-2.23, 4.97, 31.51], [-2.44, 2.39, 40.84], [-3.67, 3.41, 38.54], [-2.44, 2.38, 36.1], [-3.67, 3.36, 33.65], [-2.43, 2.2, 31.01], [-4.9, 4.44, 40.84], [-6.13, 5.47, 38.54], [-4.9, 4.44, 36.1], [-6.13, 5.47, 33.64], [-4.82, 4.26, 31.05], [-5.08, 1.7, 40.84], [-6.31, 2.73, 38.54], [-5.08, 1.7, 36.1], [-6.31, 2.73, 33.67], [-5.14, 1.53, 31.49]], "relaxed_positions_A": [[-2.55, 4.43, 7.16], [-4.87, 1.07, 7.16], [-1.12, 2.74, 8.03], [-3.9, 0.01, 8.27], [-4.75, 4.21, 9.08], [-2.66, 1.27, 9.08], [-0.15, 1.33, 9.88], [-2.08, 4.15, 9.88], [-1.3, 0.0, 10.66], [-3.71, 2.74, 10.97], [-2.48, 0.82, 11.83], [0.25, 4.66, 11.83], [0.08, 1.91, 12.87], [-2.31, 3.57, 12.87], [-3.53, 5.48, 13.76], [-1.11, 2.74, 14.02], [-2.22, 1.43, 14.86], [-0.01, 4.05, 14.86], [-2.6, 4.05, 15.6], [-4.82, 1.43, 15.6], [-3.71, 2.74, 16.44], [-1.3, 0.0, 16.7], [-4.9, 3.57, 17.58], [-2.51, 1.91, 17.58], [-2.33, 4.65, 18.56], [-5.09, 0.83, 18.56], [-1.11, 2.74, 19.45], [-3.53, 5.48, 19.71], [-4.63, 4.16, 20.54], [-2.78, 1.31, 20.54], [-0.19, 1.31, 21.29], [-2.04, 4.16, 21.29], [-1.3, 0.0, 22.13], [-3.71, 2.74, 22.38], [-2.49, 0.83, 23.27], [0.26, 4.65, 23.27], [0.05, 1.89, 24.26], [-2.28, 3.58, 24.26], [-3.88, 0.03, 25.14], [-1.11, 2.74, 25.42], [-2.34, 1.54, 26.28], [0.11, 3.94, 26.28], [-2.47, 4.16, 26.95], [-4.95, 1.47, 26.97], [-3.71, 2.83, 27.64], [-0.93, 5.48, 28.22], [-4.66, 3.77, 28.97], [-2.64, 1.99, 28.95], [-7.74, 4.43, 7.16], [-10.06, 1.07, 7.16], [-6.31, 2.74, 8.03], [-9.09, 0.01, 8.27], [-9.94, 4.21, 9.08], [-7.85, 1.27, 9.08], [-5.34, 1.33, 9.88], [-7.27, 4.15, 9.88], [-6.49, 0.0, 10.66], [-8.9, 2.74, 10.97], [-7.67, 0.82, 11.83], [-4.94, 4.66, 11.83], [-5.11, 1.91, 12.87], [-7.5, 3.57, 12.87], [-8.72, 5.48, 13.76], [-6.3, 2.74, 14.02], [-7.41, 1.43, 14.86], [-5.2, 4.05, 14.86], [-7.79, 4.05, 15.6], [-10.01, 1.43, 15.6], [-8.9, 2.74, 16.44], [-6.49, 0.0, 16.7], [-10.09, 3.57, 17.58], [-7.7, 1.91, 17.58], [-7.52, 4.65, 18.56], [-10.28, 0.83, 18.56], [-6.3, 2.74, 19.45], [-8.72, 5.48, 19.71], [-9.82, 4.16, 20.54], [-7.97, 1.31, 20.54], [-5.38, 1.31, 21.29], [-7.23, 4.16, 21.29], [-6.49, 0.0, 22.13], [-8.9, 2.74, 22.38], [-7.68, 0.83, 23.27], [-4.93, 4.65, 23.27], [-5.13, 1.92, 24.26], [-7.48, 3.56, 24.26], [-8.73, 5.45, 25.14], [-6.3, 2.74, 25.43], [-7.53, 1.46, 26.23], [-5.08, 4.01, 26.23], [-7.66, 4.0, 26.98], [-10.14, 1.31, 26.95], [-8.9, 2.65, 27.64], [-6.49, -0.0, 28.05], [-9.98, 3.48, 28.95], [-7.96, 1.7, 28.97], [-7.54, 3.76, 40.84], [-8.77, 4.79, 38.53], [-7.54, 3.76, 36.1], [-8.76, 4.83, 33.7], [-7.5, 3.91, 31.41], [-7.72, 1.02, 40.84], [-8.95, 2.05, 38.53], [-7.72, 1.02, 36.1], [-8.95, 2.1, 33.6], [-7.76, 1.17, 30.99], [0.02, 0.34, 40.84], [-1.21, 1.36, 38.53], [0.02, 0.33, 36.1], [-1.24, 1.36, 33.69], [0.01, 0.48, 31.48], [0.2, 3.08, 40.84], [-1.03, 4.1, 38.53], [0.2, 3.07, 36.1], [-1.0, 4.1, 33.69], [0.17, 3.22, 30.97], [-2.26, 5.13, 40.84], [-3.85, 0.68, 38.53], [-2.26, 5.13, 36.1], [-3.86, 0.63, 33.7], [-2.25, 4.98, 31.48], [-2.44, 2.39, 40.84], [-3.67, 3.42, 38.53], [-2.44, 2.39, 36.1], [-3.67, 3.36, 33.6], [-2.41, 2.24, 30.97], [-4.9, 4.45, 40.84], [-6.12, 5.47, 38.53], [-4.9, 4.44, 36.1], [-6.13, 5.47, 33.57], [-4.86, 4.3, 30.99], [-5.08, 1.71, 40.84], [-6.31, 2.73, 38.53], [-5.08, 1.7, 36.1], [-6.31, 2.73, 33.66], [-5.12, 1.55, 31.41]], "largest_force_eV_per_A": 0.042}, "run_times": ["structure search with the learned potential PET-MAD and D3 (136 atoms): 203 s on 16 vCPUs (AMD EPYC).", "r²SCAN+rVV10 potentials and edges of a bulk crystal in our DFT code (12 atoms): 7 s on 16 vCPUs (AMD EPYC).", "HSE06 band edges of a bulk crystal in our DFT code (12 atoms): 40 s on 16 vCPUs (AMD EPYC).", "r²SCAN+rVV10 relaxation of a slab in our DFT code, 3 runs (40 to 136 atoms): 121 to 447 s each on 16 vCPUs (AMD EPYC, Intel Xeon).", "r²SCAN+rVV10 single point of a slab in our DFT code, 3 runs (40 to 136 atoms): 50 to 318 s each on 16 vCPUs (AMD EPYC)."]}